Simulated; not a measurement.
{"formula": "RaSrN4", "space_group": "C2", "property": "magnetic ground state among collinear orders", "method": {"name": "r²SCAN", "program": "dft", "known_error": "On metals with no moment on V to Ni or in an f shell in our tests, it told rightly whether a magnet has a net moment or is an antiferromagnet in 4 of 7, gave moments to 7 of 18 that have no magnetic order, and made weak magnets' moments several times too large."}, "notes": ["The moments are spins alone, and a site's is that within a sphere whose radius is about 0.4 of its atom's shortest bond.", "A label such as N1 counts that element's sites, in the structure's order.", "The values with spin–orbit coupling rest on a further run, with no atom moved and the spins started along c. All the others leave it out.", "Nearly all the compounds of Ra from which the hull is built are copies of like elements' compounds, so a missing competing phase is likelier than usual."], "caution": "Some of these results are doubtful; see the notes after them.", "structure": {"cell": {"a": 6.869, "b": 4.497, "c": 7.222, "beta": 106.2}, "sites": [["Ra", "2a", 0, 0, 0], ["Sr", "2b", 0, 0.4076, 0.5], ["N", "4c", 0.1985, 0.8413, 0.6799], ["N", "4c", 0.2051, 0.5529, 0.2271]], "relaxed_in": "r²SCAN", "starting_structure": "a guess, made by putting other elements into another crystal's structure, with its cell estimated from like compounds, by learned potentials and a fit to DFT's volumes"}, "values": {"magnetic_order": "antiferromagnetic", "kind_of_order_is_decided_in_this_method": true, "net_moment_μB_per_formula_unit": 0.0, "site_moments_μB": {"N1": [0.25, -0.25], "N2": [0.23, -0.23]}, "with_spin_orbit": {"sizes_of_spin_moments_μB": {"N": 0.24}}, "without_it_on_the_same_k_points": {"sizes_of_spin_moments_μB": {"N": 0.23}}, "list_of_orders": [{"order": "the ground state's order (spins opposed in all of the N1–N1 pairs at 3.20 Å, all of the N1–N2 pairs at 3.29 Å and all of the N2–N2 pairs at 3.68 Å)", "energy_meV_per_magnetic_atom": -40}, {"order": "spins opposed in none of the N1–N1 pairs at 3.20 Å, all of the N1–N2 pairs at 3.29 Å and all of the N2–N2 pairs at 3.68 Å", "energy_meV_per_magnetic_atom": -32}, {"order": "spins opposed in all of the N1–N1 pairs at 3.20 Å, all of the N1–N2 pairs at 3.29 Å and none of the N2–N2 pairs at 3.68 Å", "energy_meV_per_magnetic_atom": -30}, {"order": "parallel spins (no moment on N)", "energy_meV_per_magnetic_atom": 0}]}, "ground_state": {"method": "r²SCAN", "program": "dft", "energy_above_hull_meV_per_atom": 33}, "notes_on_the_results": {"notes": ["By their coarse meshes of k-points, the list's energies can be several meV off.", "Spins are parallel out to 1.24 Å, and opposed in all of the N1–N1 pairs at 3.20 Å and in all of the N1–N2 pairs at 3.29 Å. The spins form alternating (100) layers, 3.3 Å apart. Only some starts reach its moments, and DFT often gives such a metal moments that the real one lacks, so this one's may not be real.", "This is the lowest state found from 18 collinear starts. The list's distances and energies, per N, are from rougher runs with fewer k-points, on one structure close to the final one. With the two compared states relaxed and with the full k-points, this state lies 29 meV per N below the state without moments."]}}